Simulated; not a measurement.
{"formula": "CoNbTe2", "space_group": "P3m1", "property": "effective masses", "method": {"name": "r²SCAN+rVV10 without spin–orbit coupling or phonons, as the bare bands' conductivity masses, averaged over each edge's carriers at 300 K", "program": "The DFT code and BoltzTraP2 26.3.1", "known_error": "We have no test on the edges of a gap that may lie between d levels, whose masses depend strongly on the functional."}, "notes": ["A carrier's mass is the harmonic mean over directions.", "The distance to the next band is the least at one k-point, among the states within 0.1 eV of the edge.", "Spin–orbit coupling on its heavy atoms can change the masses markedly.", "Coordinates of k are in the reciprocal axes of the conventional cell.", "The remaining notes are on the crystal's structure and ground state.", "Without spin–orbit coupling, a narrow gap in r²SCAN+rVV10 of a compound of Sb, Te, Hg or Tl can be too wide as well as too narrow."], "structure": {"cell": {"a": 3.987, "c": 6.887}, "sites": [["Co", "1a", 0, 0, 0], ["Nb", "1b", "1/3", "2/3", 0.1216], ["Te", "1a", 0, 0, 0.3644], ["Te", "1c", "2/3", "1/3", 0.8307]], "relaxed_in": "r²SCAN+rVV10", "starting_structure": "a guess, made by putting other elements into another crystal's structure, and relaxing or resizing it with learned potentials"}, "values": {"electron_mass_mₑ": 1.1, "electron_masses_by_direction_mₑ": {"in the ab plane": 0.96, "along c": 1.8}, "electron_density_of_states_mass_mₑ": 4.3, "effective_density_of_conduction_states_at_300_K_per_cm3": 2.2e+20, "conduction_bottom_at": "near k = (0, 0.24, 0.39)", "distance_to_the_next_conduction_band_eV": 1.07, "hole_mass_mₑ": 2.0, "hole_masses_by_direction_mₑ": {"in the ab plane": 2.3, "along c": 1.7}, "hole_density_of_states_mass_mₑ": 3.8, "effective_density_of_valence_states_at_300_K_per_cm3": 1.9e+20, "valence_top_at": "near k = (0.04, 0.04, 0)", "distance_to_the_next_valence_band_eV": 0.04}, "ground_state": {"method": "r²SCAN+rVV10", "program": "dft", "energy_above_hull_meV_per_atom": 0, "magnetic_order": "none"}, "run_times": {"this_property": ["r²SCAN+rVV10 single point with band energies, 6 runs (4 atoms, 288 k-points): from 10 s (bands at 1 k-point) to 38 s (bands at 320 k-points) on 4 vCPUs (Intel Xeon), summing to 2.3 min.", "BoltzTraP2, band interpolation and Boltzmann transport (4 atoms, 4 bands, 570 irreducible k-points): 7 s on 4 vCPUs (AMD EPYC).", "Together these used 9.7 vCPU-minutes."]}}